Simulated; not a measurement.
{"formula": "LiTa4O8", "space_group": "Cm", "property": "plasma frequency and Fermi velocity", "method": {"name": "r²SCAN", "program": "The DFT code and BoltzTraP2 26.3.1", "known_error": "In our tests on 28 metals, its plasma frequencies missed the measured ones by 13% in the median and were mostly too high, most of all in the magnets Fe and FeSn, at 1.7 and 2.6 times the measured."}, "notes": ["BoltzTraP2 interpolated the bands from 322 irreducible k-points. The sums over the Fermi surface are at 300 K, without spin–orbit coupling. The plasma frequency is Drude's, unscreened. All electrons are taken to have one mean free path λ, which isn't calculated. Correlations that make electrons heavier are left out."], "caution": "The crystal's structure or ground state is in some doubt; see the notes after the results.", "values": {"plasma_frequency_eV": 1.07, "rms_fermi_velocity_1e5_m_per_s": 2.03, "resistivity_times_mean_free_path_1e-16_ohm_m2": 91.8, "lowest_plasma_frequency_eV": 0.73, "highest_plasma_frequency_eV": 1.23, "resistivity_times_mean_free_path_along_best_axis_1e-16_ohm_m2": 63.4, "resistivity_times_mean_free_path_along_worst_axis_1e-16_ohm_m2": 202}, "structure": {"cell": {"a": 9.602, "b": 10.174, "c": 9.582, "beta": 95.62}, "sites": [["Li", "2a", 0, 0, 0], ["Li", "2a", 0.2562, 0, 0.1681], ["Li", "2a", 0.6088, 0, 0.5346], ["Ta", "2a", 0.0241, 0, 0.4812], ["Ta", "2a", 0.2314, 0, 0.6887], ["Ta", "2a", 0.5275, 0, -0.0173], ["Ta", "2a", 0.7293, 0, 0.1859], ["Ta", "4b", 0.0074, 0.2166, 0.7052], ["Ta", "4b", 0.0165, 0.2796, 0.1986], ["Ta", "4b", 0.2402, 0.2799, 0.971], ["Ta", "4b", 0.2491, 0.2159, 0.4652], ["O", "4b", 0.0815, 0.3617, 0.8501], ["O", "4b", 0.084, 0.1359, 0.3501], ["O", "4b", 0.1268, 0.3137, 0.5834], ["O", "4b", 0.1283, 0.1634, 0.0849], ["O", "4b", 0.1733, 0.3642, 0.3222], ["O", "4b", 0.1725, 0.136, 0.8195], ["O", "4b", 0.3657, 0.366, 0.1261], ["O", "4b", 0.3633, 0.1363, 0.6312], ["O", "4b", 0.3767, 0.1646, 0.3295], ["O", "4b", 0.3802, 0.3344, 0.841], ["O", "4b", 0.391, 0.1337, 0.0443], ["O", "4b", 0.393, 0.3629, 0.5382]], "relaxed_in": "r²SCAN", "starting_structure": "a guess, made by putting other elements into another crystal's structure, and relaxing or resizing it with learned potentials"}, "ground_state": {"method": "r²SCAN", "program": "dft", "energy_above_hull_meV_per_atom": 0, "magnetic_order": "none"}, "notes_on_the_results": {"notes": ["The plasma frequency is 1.23 eV along b, 1.18 at 8° from the normal to the bc plane and 0.73 at 8° from c, with a root mean square of 1.07. On their own k-mesh, these sums have 0.13 states per eV and atom at the Fermi level.", "The resistivity times λ is 63.4 × 10⁻¹⁶ Ω m² along b, 83.7 at 6° from the normal to the bc plane and 202 at 6° from c, with a harmonic mean of 91.8.", "The remaining notes are on the crystal's structure and ground state.", "The crystal's relaxation moved far from the starting structure.", "The ground state's Fermi level lies about 0.7 eV above a gap of about 1.1 eV, with 3 electrons between them for every 39 atoms."]}, "run_times": {"this_property": ["r²SCAN single point with band energies, 5 runs (39 atoms, 96 k-points): from 62 s (bands at 57 k-points) to 2.9 min (bands at 322 k-points) on 16 vCPUs (AMD EPYC), summing to 11 min.", "BoltzTraP2, band interpolation and Boltzmann transport, 3 runs (39 atoms, 4 bands): from 2 s (57 irreducible k-points) to 2 s (322 irreducible k-points) on 4 vCPUs (Intel Xeon), summing to 6 s.", "Together these used 2.9 vCPU-hours."]}}